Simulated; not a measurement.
{"formula": "ScRu3B4", "space_group": "Cmcm", "property": "Bader charges", "method": {"name": "r²SCAN, with Bader's analysis of the density", "program": "our DFT code", "known_error": "In our tests on over 100 crystals, our DFT code's and VASP's mean charges of an element differed by 0.01 e in the median, and by about 0.3 e at most, in perchlorates, where our DFT code's match a calculation with all the electrons."}, "notes": ["Sites are numbered by element in the order of the structure's list, and are given only where an element's atoms differ by 0.05 e or more.", "A Bader charge is not an oxidation state: in a salt it's usually smaller, and in an alloy it also counts how the atoms share the space.", "Our own script averages the atoms' charges, and gives any maximum of the density on a bond between two like atoms of a non-metal or metalloid to those atoms.", "Electrons between the atoms, as in an electride, count as an atom's unless the density has a maximum there."], "structure": {"cell": {"a": 2.933, "b": 11.729, "c": 9.742}, "sites": [["Sc", "4a", 0, 0, 0], ["Ru", "4c", 0, 0.4891, 0.25], ["Ru", "8f", 0, 0.2986, 0.6083], ["B", "4c", 0, 0.1299, 0.25], ["B", "4c", 0, 0.8513, 0.25], ["B", "8f", 0, 0.3419, 0.1104]], "relaxed_in": "r²SCAN", "starting_structure": "a guess, made by putting other elements into another crystal's structure, and relaxing or resizing it with learned potentials"}, "values": {"mean_charges_e": {"Sc": 1.64, "Ru": -0.24, "B": -0.23}, "charges_of_unlike_sites_e": {"Ru1": -0.42, "Ru2": -0.15, "B1": -0.27, "B2": -0.05, "B3": -0.3}, "mean_basin_volumes_Å3": {"Sc": 9.6, "Ru": 14.4, "B": 7.8}}, "ground_state": {"method": "r²SCAN", "program": "our DFT code", "energy_above_hull_meV_per_atom": 53, "magnetic_order": "none"}, "run_times": {"this_property": ["Our DFT code, r²SCAN single point with Bader charges (16 atoms, 640 k-points): 20 s on 16 vCPUs (AMD EPYC)."]}}